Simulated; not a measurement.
{"series": "Paramagnetic pairs with B on a site of C in diamond, at the charge 0", "what_changes": "its partner (a small v is a vacancy)", "about": "These values are gathered from the members' own records, and the series may have further members that aren't given here. A pair of members is compared in the methods that have both. The methods disagree on it if two put it in opposite orders, each by more than any stated margin, and it's otherwise too close to tell if one is within that margin. Signs are counted likewise. A percentage is null where the mean size is within the margin. Agreement between methods doesn't show that they're right.", "quantities": [{"quantity": "the principal hyperfine coupling of ¹³C, for the shell and along the axis where it's largest in HSE06, in MHz", "methods_and_checks": ["These are calculated by DFT in VASP, in HSE06, a dielectric-dependent PBE0, r²SCAN and PBEsol, all at HSE06's static structure, with no spin–orbit coupling. Even in the hybrids, a small isotropic part can be off by tens of per cent or more for that reason, as each record's tests on radicals show. Each cell has one k-point. For the same spin density a coupling goes as 1/S. Against measured couplings, HSE06's median error in size was 7% for nuclei other than transition-metal guests' own, which passed our check, and 39% for those, which missed it: d³ and d⁵ ions were too small, and the d⁷ and d⁸ ions of Co, Ni and Cu too large."], "members": [{"member": "Be_C, S = 1/2", "note": "its spin is spread widely", "HSE06": 107.0}, {"member": "C_i, S = 1/2", "HSE06": 253.0, "DD-PBE0": 241.0, "r²SCAN": 308.0, "PBEsol": 200.0}, {"member": "Ge_C, S = 1/2", "HSE06": 36.7, "DD-PBE0": 35.5, "r²SCAN": 39.1, "PBEsol": 31.1}, {"member": "Mg_C, S = 1/2", "HSE06": 200.0, "DD-PBE0": 184.0, "r²SCAN": 207.0, "PBEsol": 134.0}, {"member": "O_C, S = 1/2", "HSE06": 316.0, "DD-PBE0": 302.0, "r²SCAN": 368.0, "PBEsol": 253.0}, {"member": "S_C, S = 1/2", "HSE06": 131.0, "DD-PBE0": 126.0, "r²SCAN": 125.0, "PBEsol": 113.0}, {"member": "Si_C, S = 1/2", "HSE06": 36.3, "DD-PBE0": 35.1, "r²SCAN": 38.6, "PBEsol": 30.6}, {"member": "Sn_C, S = 1/2", "HSE06": 47.6, "DD-PBE0": 46.6, "r²SCAN": 51.2, "PBEsol": 43.3}, {"member": "v_C, S = 1/2", "note": "has opposed spins", "HSE06": 294.0, "DD-PBE0": 278.0, "r²SCAN": 334.0, "PBEsol": 229.0}]}]}